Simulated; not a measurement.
{"material": "P6₃/mmc Tl(0001) on P4₂/mnm TiO₂(100)", "family": "metals on semiconductors and insulators", "design": {"substrate": "TiO2", "film": "Tl", "fit": 1}, "method": "One abrupt interface between two stoichiometric slabs in vacuum, at 0 K, with the film strained to the substrate. Indices are on the axes of each space group's standard setting. Each crystal was relaxed beforehand in r²SCAN+rVV10 in VASP. The learned potential PET-MAD ranked its faces and endings, and with D3 chose the arrangement, and but for magnetic metals and some other magnets set the film's thinning and inner displacements and each slab's far face, which DFT holds as they are. r²SCAN+rVV10 in our DFT code (PAW, 480 eV, dipole correction) relaxed up to 6 Å on each side of the interface, and the same atoms of each slab alone, for up to three pairs of endings. The values are those of the pair with the highest work of separation less the cost of its two cuts, which is the potential's less what the bare slabs gain in DFT. Band edges are those of the unstrained bulk crystals in HSE06, plus any spin–orbit shift from r²SCAN in VASP, lined up by the atoms' potentials in each slab's middle, and followed to the interface along any field there.", "check_against_measurements": {"summary": "The barriers were compared with published measurements on 249 pairs, whatever face was measured and with a pair's two barriers related by its measured gap, and were 0.45 eV off for electrons and 0.53 for holes (root mean square), with the largest misses on wide gaps. Their differences between two substrates under one metal beat predicting none, though for electrons only narrowly without the gaps of over 5 eV, but those between two metals on one substrate didn't: they were 0.44 eV off against 0.38, though 70% of those measured at 0.2 eV or more had the right sign. The works were compared with those of 62 pairs, mostly from liquid drops on ceramics or glass and then raised by 28% (the median by which the solid metals' calculated surface energies exceed their liquids' measured surface tensions), and were 0.76 J/m² too high on average, most of all on nitrides, SiC and diamond, and their differences were worse than predicting none (1.04 against 0.54 J/m²). The dipole is unchecked. Where two metals' barriers were calculated to differ by 0.65 eV or more, the measured difference was typically a third of that, so a ranking of metals is the calculation's, and may not hold in real contacts. The 25 electron barriers that were calculated at 0.6 eV or less, with 1.5 eV or more for holes, were 0.5 eV too low on average. About a fifth of the library was added after this comparison: most of its magnets, ordered alloys and semimetals, every crystal of over 24 atoms, and those with Pr, Nd or a noble gas. Eleven electron barriers with those metals, seven of them Cr's, were then 0.77 eV off, or 0.43 without Cr on BN, which was 2.2 eV too low. Three more were stopped unfinished.", "properties": {"electron barrier": {"bar": "missed, with an error in a change of substrate of 0.63 eV, against a bar of 0.40 and 1.31 for predicting no change", "least_change_taken_as_resolved": "0.65 eV"}, "hole barrier": {"bar": "missed, with an error in a change of substrate of 0.80 eV, against a bar of 0.40 and 1.71 for predicting no change", "least_change_taken_as_resolved": "0.8 eV"}}, "failed": {"a barrier's change between two metals on one substrate": "an error of 0.44 eV, against a bar of 0.40 and 0.38 for predicting no change", "work of separation": "an error in a change of 1.04 J/m², against a bar of 0.45 and 0.54 for predicting no change"}}, "known_limit": "Against measurements of liquid metals on crystals with a gap, this method's works of separation did worse than predicting no change. They are those of ideal, clean faces, and can be many times the measured ones, above all on diamond, SiC and nitrides.", "warnings": ["Nothing tests how far the two crystals would react in time, or whether this interface could be grown. Other faces, endings or oxygen contents can give very different values."], "caution": "Some of these results are doubtful; see the notes after them.", "substrate": {"formula": "TiO2", "space_group": "P4_2/mnm", "lattice_lengths_A": [4.587, 4.587, 2.957], "face": "(100)", "cells_in_the_ending": 1, "outer_planes_before_relaxing": "O, Ti at 0.9 Å, O at 1.8 Å, O at 2.3 Å", "on_the_relaxed_bare_face": "each element's outermost atom lies at a depth of 0.0 Å for O and 1.0 Å for Ti", "hse06_gap_eV": 3.37, "r2scan_rvv10_gap_without_spin_orbit_coupling_eV": 2.21, "spin_orbit_coupling_included": false, "bare_ionisation_energy_eV": 8.38, "bare_electron_affinity_eV": 5.0}, "film": {"formula": "Tl", "space_group": "P6_3/mmc", "lattice_lengths_A": [3.499, 3.499, 5.533], "face": "(0001)", "cells_in_the_ending": 1, "outer_planes_before_relaxing": "Tl, Tl at 2.8 Å", "note": "The lattice lengths are the unstrained crystal's, and the bare levels the strained film's.", "bare_work_function_eV": 3.67}, "fit": "5 cells of Tl(0001) on 4 of TiO₂(100), with [1-100] along [001], in 54.3 Å² and 121 atoms; the film is strained by +4.9% and −2.4% in the plane and −1.1% along its normal", "values": {"electron_barrier_eV": 0.46, "hole_barrier_eV": 2.92, "work_of_separation_J_per_m2": 0.57, "shortest_distance_across_A": 2.55, "interface_dipole_eV": -1.79}, "standard_errors": {"electron_barrier_eV": 0.2, "hole_barrier_eV": 0.2, "interface_dipole_eV": 0.2}, "definitions": {"electron_barrier_eV": "The substrate's conduction edge less the Fermi level.", "hole_barrier_eV": "The Fermi level less the substrate's valence edge.", "work_of_separation_J_per_m2": "The energy to part the interface into two relaxed slabs, with the film still strained.", "shortest_distance_across_A": "The shortest distance between an atom of the substrate and one of the film.", "interface_dipole_eV": "How far joining raises the film's levels against the substrate's, from where a common vacuum level puts them.", "standard_errors": "Rough allowances for tied endings, a field in a slab, charge in r²SCAN's bands or a semimetal's gap on the k-mesh. They aren't statistical, and leave out the method's own error."}, "search": ["the learned potential PET-MAD, with D3's dispersion, relaxed 32 placings, and has a work of separation of 0.71 J/m² for this one", "TiO₂ ends, before relaxing and in one cell of its face, in O, Ti at 0.9 Å, O at 1.8 Å, O at 2.3 Å", "Tl ends, before relaxing and in one cell of its face, in Tl, Tl at 2.8 Å"], "other_endings": [], "bonding": "shortest distance across 2.55 Å (Tl–O, the film's atom first); contacts within 1.17 times their covalent radii and 0.7 Å of both atoms' shortest: none", "structure": {"cell_A": [[-5.915, 0.0, 0.0], [-2.957, -9.175, 0.0], [0.0, 0.0, 44.8]], "symbols": "O Ti O O Ti O O Ti O O Ti O O Ti O O Ti O O Ti O O Ti O O Ti O O Ti O O Ti O O Ti O O Ti O O Ti O O Ti O O Ti O O Ti O O Ti O O Ti O O Ti O O Ti O O Ti O O Ti O O Ti O O Ti O O Ti O O Ti O O Ti O O Ti O O Ti O O Ti O O Ti O Tl Tl Tl Tl Tl Tl Tl Tl Tl Tl Tl Tl Tl Tl Tl Tl Tl Tl Tl Tl Tl Tl Tl Tl Tl", "substrate_atoms": 96, "positions_from_the_learned_potential_A": [[-5.92, -2.87, 6.61], [-4.44, -2.38, 7.58], [-5.91, -1.17, 8.36], [-4.44, -3.58, 8.95], [-5.92, -4.62, 9.82], [-4.44, -0.85, 10.72], [-5.91, -3.14, 11.23], [-4.44, -2.29, 12.14], [-5.91, -1.4, 13.04], [-4.44, -3.69, 13.53], [-5.91, -4.59, 14.43], [-4.44, -0.9, 15.33], [-5.91, -3.19, 15.83], [-4.44, -2.29, 16.72], [-5.91, -1.4, 17.62], [-4.44, -3.69, 18.12], [-5.91, -4.59, 19.02], [-4.44, -0.84, 19.97], [-5.91, -3.14, 20.47], [-4.43, -2.3, 21.31], [-5.92, -1.28, 22.25], [-4.44, -3.46, 22.82], [-5.92, -4.62, 23.55], [-4.44, -0.51, 24.63], [-2.96, -2.87, 6.61], [-1.48, -2.38, 7.58], [-2.95, -1.17, 8.36], [-1.48, -3.58, 8.95], [-2.97, -4.62, 9.82], [-1.48, -0.85, 10.72], [-2.96, -3.14, 11.23], [-1.48, -2.29, 12.14], [-2.96, -1.4, 13.04], [-1.48, -3.69, 13.53], [-2.96, -4.59, 14.43], [-1.48, -0.9, 15.33], [-2.96, -3.19, 15.83], [-1.48, -2.29, 16.72], [-2.96, -1.4, 17.62], [-1.48, -3.69, 18.12], [-2.96, -4.59, 19.02], [-1.48, -0.84, 19.97], [-2.96, -3.14, 20.47], [-1.47, -2.29, 21.3], [-2.96, -1.28, 22.25], [-1.48, -3.46, 22.81], [-2.95, -4.62, 23.55], [-1.48, -0.52, 24.62], [-5.92, -7.46, 6.61], [-4.44, -6.96, 7.58], [-5.91, -5.76, 8.36], [-4.44, -8.17, 8.95], [-2.97, -0.03, 9.82], [-4.44, -5.44, 10.72], [-5.91, -7.72, 11.23], [-4.44, -6.88, 12.14], [-5.91, -5.98, 13.04], [-4.44, -8.28, 13.53], [-2.96, 0.0, 14.43], [-4.44, -5.49, 15.33], [-5.91, -7.78, 15.83], [-4.44, -6.88, 16.72], [-5.91, -5.98, 17.62], [-4.44, -8.28, 18.12], [-2.96, 0.0, 19.02], [-4.44, -5.43, 19.97], [-5.91, -7.73, 20.47], [-4.43, -6.88, 21.3], [-5.92, -5.87, 22.25], [-4.44, -8.05, 22.82], [-2.96, -0.04, 23.55], [-4.44, -5.09, 24.63], [-2.96, -7.46, 6.61], [-7.4, -6.96, 7.58], [-2.95, -5.76, 8.36], [-7.39, -8.17, 8.95], [-5.92, -0.03, 9.82], [-7.39, -5.44, 10.72], [-2.96, -7.72, 11.23], [-7.39, -6.88, 12.14], [-2.96, -5.98, 13.04], [-7.39, -8.28, 13.53], [0.0, 0.0, 14.43], [-7.39, -5.49, 15.33], [-2.96, -7.78, 15.83], [-7.39, -6.88, 16.72], [-2.96, -5.98, 17.62], [-7.39, -8.28, 18.12], [0.0, 0.0, 19.02], [-7.39, -5.42, 19.97], [-2.96, -7.72, 20.47], [-7.39, -6.88, 21.31], [-2.96, -5.87, 22.25], [-7.39, -8.05, 22.82], [-5.92, -0.04, 23.55], [-7.39, -5.09, 24.63], [-4.17, -5.5, 38.19], [-4.98, -3.66, 35.41], [-4.17, -5.5, 32.69], [-4.92, -3.63, 29.96], [-4.47, -5.53, 27.16], [-7.13, -7.34, 38.19], [-2.03, -5.5, 35.41], [-7.12, -7.33, 32.69], [-1.96, -5.51, 29.95], [-7.42, -7.25, 27.04], [-4.17, -1.83, 38.19], [-7.94, -9.17, 35.41], [-4.17, -1.83, 32.69], [-7.86, -9.16, 29.9], [-4.46, -1.8, 26.96], [-4.17, -9.17, 38.19], [-4.98, -7.33, 35.41], [-4.17, -9.17, 32.69], [-4.93, -7.32, 30.03], [-4.47, -9.16, 27.21], [-1.21, -3.67, 38.19], [-2.03, -1.83, 35.41], [-1.21, -3.66, 32.69], [-1.97, -1.83, 30.0], [-1.5, -3.63, 27.16]], "relaxed_positions_A": [[-5.92, -2.87, 6.61], [-4.44, -2.38, 7.58], [-5.91, -1.17, 8.36], [-4.44, -3.58, 8.95], [-5.92, -4.62, 9.82], [-4.44, -0.85, 10.72], [-5.91, -3.14, 11.23], [-4.44, -2.29, 12.14], [-5.91, -1.4, 13.04], [-4.44, -3.69, 13.53], [-5.91, -4.59, 14.43], [-4.44, -0.9, 15.33], [-5.91, -3.19, 15.83], [-4.44, -2.29, 16.72], [-5.91, -1.4, 17.62], [-4.44, -3.69, 18.12], [-5.91, -4.59, 19.02], [-4.44, -0.87, 19.94], [-5.91, -3.17, 20.46], [-4.44, -2.3, 21.31], [-5.92, -1.28, 22.24], [-4.44, -3.48, 22.82], [-5.92, -4.63, 23.55], [-4.44, -0.54, 24.62], [-2.96, -2.87, 6.61], [-1.48, -2.38, 7.58], [-2.95, -1.17, 8.36], [-1.48, -3.58, 8.95], [-2.97, -4.62, 9.82], [-1.48, -0.85, 10.72], [-2.96, -3.14, 11.23], [-1.48, -2.29, 12.14], [-2.96, -1.4, 13.04], [-1.48, -3.69, 13.53], [-2.96, -4.59, 14.43], [-1.48, -0.9, 15.33], [-2.96, -3.19, 15.83], [-1.48, -2.29, 16.72], [-2.96, -1.4, 17.62], [-1.48, -3.69, 18.12], [-2.96, -4.59, 19.02], [-1.48, -0.87, 19.94], [-2.96, -3.17, 20.46], [-1.48, -2.3, 21.31], [-2.96, -1.28, 22.24], [-1.48, -3.48, 22.82], [-2.95, -4.63, 23.55], [-1.48, -0.53, 24.62], [-5.92, -7.46, 6.61], [-4.44, -6.96, 7.58], [-5.91, -5.76, 8.36], [-4.44, -8.17, 8.95], [-2.97, -0.03, 9.82], [-4.44, -5.44, 10.72], [-5.91, -7.72, 11.23], [-4.44, -6.88, 12.14], [-5.91, -5.98, 13.04], [-4.44, -8.28, 13.53], [-2.96, 0.0, 14.43], [-4.44, -5.49, 15.33], [-5.91, -7.78, 15.83], [-4.44, -6.88, 16.72], [-5.91, -5.98, 17.62], [-4.44, -8.28, 18.12], [-2.96, 0.0, 19.02], [-4.44, -5.46, 19.94], [-5.92, -7.76, 20.46], [-4.44, -6.88, 21.31], [-5.92, -5.87, 22.24], [-4.44, -8.07, 22.81], [-2.96, -0.04, 23.55], [-4.44, -5.12, 24.62], [-2.96, -7.46, 6.61], [-7.4, -6.96, 7.58], [-2.95, -5.76, 8.36], [-7.39, -8.17, 8.95], [-5.92, -0.03, 9.82], [-7.39, -5.44, 10.72], [-2.96, -7.72, 11.23], [-7.39, -6.88, 12.14], [-2.96, -5.98, 13.04], [-7.39, -8.28, 13.53], [0.0, 0.0, 14.43], [-7.39, -5.49, 15.33], [-2.96, -7.78, 15.83], [-7.39, -6.88, 16.72], [-2.96, -5.98, 17.62], [-7.39, -8.28, 18.12], [0.0, 0.0, 19.02], [-7.39, -5.46, 19.94], [-2.96, -7.76, 20.46], [-7.39, -6.88, 21.31], [-2.96, -5.87, 22.24], [-7.39, -8.07, 22.82], [-5.92, -0.04, 23.55], [-7.39, -5.12, 24.63], [-4.17, -5.42, 38.09], [-4.98, -3.58, 35.31], [-4.17, -5.42, 32.59], [-5.02, -3.65, 29.86], [-4.35, -5.55, 27.13], [-7.13, -7.25, 38.09], [-2.02, -5.41, 35.31], [-7.12, -7.25, 32.59], [-2.06, -5.52, 29.82], [-7.31, -7.24, 26.85], [-4.17, -1.75, 38.09], [-7.94, -9.08, 35.31], [-4.17, -1.75, 32.59], [-7.95, -9.16, 29.76], [-4.34, -1.82, 26.93], [-4.17, -9.09, 38.09], [-4.98, -7.25, 35.31], [-4.17, -9.09, 32.59], [-5.05, -7.34, 29.93], [-4.37, -9.19, 27.18], [-1.21, -3.58, 38.09], [-2.02, -1.74, 35.31], [-1.21, -3.58, 32.59], [-2.07, -1.83, 29.92], [-1.4, -3.65, 27.1]], "largest_force_eV_per_A": 0.043}, "notes_on_the_results": {"warnings": ["The Fermi level has reached r²SCAN's own conduction band, whose carriers hold it back, so the barriers are less sure. The edges are read just behind the relaxed atoms."]}, "run_times": ["structure search with the learned potential PET-MAD and D3 (121 atoms): 123 s on 16 vCPUs (Intel Xeon).", "r²SCAN+rVV10 potentials and edges of a bulk crystal in our DFT code (6 atoms): 4 s on 16 vCPUs (AMD EPYC).", "HSE06 band edges of a bulk crystal in our DFT code (6 atoms): 6 s on 16 vCPUs (AMD EPYC).", "r²SCAN+rVV10 relaxation of a slab in our DFT code, 3 runs (25 to 121 atoms): 30 to 253 s each on 16 vCPUs (AMD EPYC).", "r²SCAN+rVV10 single point of a slab in our DFT code, 3 runs (25 to 121 atoms): 24 to 179 s each on 16 vCPUs (AMD EPYC)."]}